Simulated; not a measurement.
{"property": "local vibrational modes of a defect", "host": "4H-SiC", "formula": "SiC", "defect": "Al on a site of Si paired with a vacancy of C", "symbol": "Al_Si–v_C", "charge": "-1", "space_group_of_the_host": "P6_3mc", "series": ["Local modes of Al on a site of Si paired with another defect, in 4H-SiC", "Local modes of Al_Si–v_C in 4H-SiC, by charge", "Local modes of Al_Si–v_C(-1) across hosts"], "method": "Every value is calculated by DFT, and not measured, in the plane-wave PAW program VASP 6.6.1, and is in the meta-GGA r²SCAN unless it's under another method's name. The cell has 96 sites, on the lattice of r²SCAN in our DFT code, with one mean-value k-point, a cutoff of 500 eV and the PAW files Al, C_GW_new and Si. Its charge has a uniform background, and its forces no correction for that. Each run began with a rough one in PBEsol, from neutral atoms, whose mismatch in charge can set off a BRMIX warning there. The form and spin that it starts from were the lowest at this charge in HSE06, in a search of many sites, shapes and spins in our DFT code, on an earlier build, in which this charge is stable for some Fermi levels. That leaves out states whose carrier spreads into the host's bands. Such a search misses a lower form in about 4% of cases. r²SCAN relaxed that start, and moved the light atom (Al#1) by ±0.02 Å along three axes. The other force constants began as the perfect supercell's in r²SCAN, with guessed springs for new bonds. Those that a local mode needs were then calculated, by further moves along it, until at least 95% of it lay along calculated moves. That analysis is by our own code. To compare methods, the screened hybrid HSE06 and the GGAs PBEsol and RPBE were each set to relax the defect in that cell, and to move it there along the highest of those modes, up to three (only the highest of a degenerate set), allowing for a small change in their shape. All keep that one lattice. Each method's own would change its values. There is no dispersion term, spin–orbit coupling, temperature or zero-point expansion of the lattice.", "lab_check": "For modes of heavier atoms, r²SCAN passed a check against 45 measured lines in semiconductors, with none in an oxide. It found no mode for one. Its harmonic values of the rest were 2.0% off on average and 9% at worst, and its changes between defects in one host were 8% off, with the right sign in 269 of the 270 that were over 3%. HSE06 was about 2% off, and PBEsol and RPBE 3 to 4% too low. Over both H and heavier atoms, 45 isotope shifts were 4.6% off. Most of the measured lines were read in abstracts, reviews and tables, and no mode in a gap of the host's bands was among them.", "known_error": "In 95 defects in oxides, nitrides and other crystals with wide gaps, a cell of about twice this size changed local modes by 0.5% on average and 2.6% at most, but for one that relaxed otherwise. A 2×2×2 k-mesh changed those of about 120 defects by 0.2% on average and 3% at most. Harder PAW files at 950 eV changed 115 defects' modes by 0.5% on average and 7% at most. Moving every atom changed three defects' by at most 0.2%. A mode near a band's edge can count as local in one cell and not in another, and one can be missed if it's weakly localised, above all in a gap, or if it lies mostly on a displaced neighbour. Under 1,000 cm⁻¹ HSE06's values, which come from its forces, are now and then rough. ", "definitions": "A local mode here lies outside the perfect crystal's phonon bands (over 1% above their top, or in a gap and 2.5% clear of them), and has at least 30% of its kinetic energy on the light atoms and their neighbours. The defect's other atoms may have modes of their own, which are given apart, and only where they were calculated and lie over 2% above the bands. The point group is that of the atoms within about 3 Å of the defect, to 0.05 Å. Modes that it makes degenerate are given as one, at their mean, since the cell's shape and its k-points can split them, and can lower the point group too. Wavenumbers are harmonic unless they're called anharmonic, and are for each element's commonest isotope. Whether a mode shows in infrared absorption or Raman scattering isn't calculated. A light atom's force constants and own wavenumbers are with every other atom held, along its three principal axes, and aren't lines of a spectrum. Its quartiles are those of the wavenumbers among which its kinetic energy along that axis is shared once all atoms move. Inside the host's bands these are rough, since they rest mostly on the perfect crystal's force constants, and are no sharp lines. A small v is a vacancy.", "notes": ["In the search another spin lay within about 0.1 eV, so its spin is undecided."], "structure_in_r²SCAN": {"shape": "One Al lies on a 4-fold site of Si, with 3 C at 1.97 to 2.05 Å. A 4-fold site of C is empty, 1.74 Å from the Al.", "point_group": "Cs", "atoms_Å": {"Al#1": "0.000 0.000 0.000", "C#2": "-1.603 1.017 -0.525", "C#3": "1.609 1.009 -0.526", "C#4": "0.006 0.044 2.045", "Si#5": "0.007 1.832 2.638"}, "largest_force_left_eV/Å": 0.007}, "electrons_in_r²SCAN": {"net_spin_μB": 0, "least_gap_within_one_spin_at_the_k_point_eV": 1.02, "energies_of_other_net_spins_above_it_unrelaxed_eV": {"2 μB": 0.67}}, "top_of_the_host's_phonon_bands_in_r²SCAN": "956 cm⁻¹, from the force constants of a perfect cell of 160 sites. Those lack the long-range field of the longest longitudinal optical waves, which may lie higher, or in a gap. Without that field a gap among the optical bands can also close, and a mode in it then isn't listed.", "local_modes": [{"r²SCAN_wavenumber_cm⁻¹": 690, "degeneracy": 1, "lies": "in the gap between the host's phonon bands, from 627 to 740 cm⁻¹", "motion": "It's mostly a motion of other atoms, with under a tenth of its kinetic energy on Al#1.", "shares_of_its_kinetic_energy": {"C#4": 0.63, "Si#5": 0.08, "Al#1": 0.04}, "moves_for_a_longest_of_1": {"Al#1": "0.00 0.05 -0.15", "C#2": "0.08 -0.05 0.07", "C#3": "-0.08 -0.05 0.08", "C#4": "0.00 0.24 0.97", "Si#5": "0.00 -0.19 -0.14"}, "changes_of_bonds_with_those_moves": {"Al#1–C#2": -0.18, "Al#1–C#3": -0.18, "Al#1–C#4": 1.12}, "isotopes_in_r²SCAN": [{"change": "¹³C in place of ¹²C at C#4", "no_value": "It then mixes with other modes, or no longer counts as local."}], "by_method_cm⁻¹": {"r²SCAN": 690, "HSE06": 694, "PBEsol": 686, "RPBE": 687}, "methods'_range_as_%_of_their_mean": 1.1}], "light_atoms_in_r²SCAN": [{"atom": "Al#1", "neighbours_Å": {"C#2": 1.97, "C#3": 1.97, "C#4": 2.045}, "principal_axes": [{"axis": "-1.00 -0.01 0.02", "force_constant_eV/Å²": 19.5, "own_wavenumber_cm⁻¹": 444, "quartiles_cm⁻¹": [270, 360, 520]}, {"axis": "-0.02 0.55 -0.83", "force_constant_eV/Å²": 14.7, "own_wavenumber_cm⁻¹": 385, "quartiles_cm⁻¹": [220, 320, 420]}, {"axis": "0.00 0.83 0.55", "force_constant_eV/Å²": 6.92, "own_wavenumber_cm⁻¹": 264, "quartiles_cm⁻¹": [180, 220, 250]}]}], "bonds_by_method_Å": {"mean from Al#1 to C#2, C#3 and C#4": {"r²SCAN": 1.995, "HSE06": 1.995, "PBEsol": 1.995, "RPBE": 1.997}}, "host_crystal": {"primitive_cell_Å": ["3.0779 0.0000 0.0000", "-1.5390 2.6655 0.0000", "0.0000 0.0000 10.0772"], "supercell_matrices": {"96 sites": [[4, 2, 0], [-2, 2, 0], [1, 2, 1]]}}, "run_times": ["r²SCAN relaxation, force constants and local modes, in VASP, in the small cell (95 atoms): 3,561 s on 16 vCPUs (AMD EPYC).", "HSE06 relaxation and displacements, in VASP, in the small cell (95 atoms): 730 s on 32 vCPUs (AMD EPYC).", "PBEsol relaxation and displacements, in VASP, in the small cell (95 atoms): 213 s on 16 vCPUs (AMD EPYC).", "RPBE relaxation and displacements, in VASP, in the small cell (95 atoms): 179 s on 16 vCPUs (AMD EPYC).", "r²SCAN single point at another spin, in VASP, in the small cell (95 atoms): 146 s on 16 vCPUs (AMD EPYC)."]}